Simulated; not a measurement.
{"material": "P4/nmm NdOBr(001) on Imma Zn₂SnO₄(010) [spinel (110)]", "family": "junctions of semiconductors and insulators", "design": {"substrate": "Zn2SnO4", "film": "NdOBr", "fit": 1}, "method": "One abrupt interface between two stoichiometric slabs in vacuum, at 0 K, with the film strained to the substrate. Indices are on the axes of each space group's standard setting. Each crystal was relaxed beforehand in r²SCAN+rVV10 in VASP. The learned potential PET-MAD ranked its faces and endings, and with D3 chose the arrangement, and but for magnetic metals and some other magnets set the film's thinning and inner displacements and each slab's far face, which DFT holds as they are. r²SCAN+rVV10 in our DFT code (PAW, 480 eV, dipole correction) relaxed up to 6 Å on each side of the interface, and the same atoms of each slab alone, for up to three pairs of endings. The values are those of the pair with the highest work of separation less the cost of its two cuts, which is the potential's less what the bare slabs gain in DFT. Band edges are those of the unstrained bulk crystals in HSE06, plus any spin–orbit shift from r²SCAN in VASP, lined up by the atoms' potentials in each slab's middle, and followed to the interface along any field there.", "check_against_measurements": {"summary": "The valence offsets were compared with published measurements on 103 pairs, whatever face was measured, and the conduction offsets on 40, many of them derived from measured gaps. They were 0.91 and 0.93 eV off (root mean square). Half of the valence offsets were within 0.38 eV, but 19 missed by over 1 eV, and the worst by 3.9 eV. Sorted afterwards, those with a face that is said to be made neutral by a partly filled plane, or with a warning of a field, did no better than predicting no change, and those with a gap of over 6 eV were about 1.2 eV off. The work and the dipole are unchecked. About a fifth of the library was added after this comparison: most of its magnets, ordered alloys and semimetals, every crystal of over 24 atoms, and those with Pr, Nd or a noble gas.", "properties": {"valence offset": {"bar": "missed, with a mean error in a change of 0.92 eV, against a bar of 0.35 and 1.76 for predicting no change", "least_change_taken_as_resolved": "0.95 eV"}, "conduction offset": {"bar": "missed, with a mean error in a change of 0.70 eV, against a bar of 0.35 and 1.42 for predicting no change", "least_change_taken_as_resolved": "0.95 eV"}}}, "known_limit": "Our DFT code often warns that a k-mesh, which is shifted off Γ, lacks the crystal's symmetry. For 107 bulk crystals with that warning, the HSE06 gaps were within 0.1 eV of VASP's. Its effect on the slabs is untested.", "warnings": ["The 4f electrons of Nd are held in the core, as for a trivalent atom, by pslibrary's PAW files with an added f projector that was set by agreement with VASP.", "Zn₂SnO₄ is a small ordered cell, which stands for a crystal whose mixed atoms are usually disordered. Its gap and band edges may differ from a random one's by a few tenths of an eV.", "In real NdOBr, 4f levels can lie inside this gap, which may then be narrower by half an eV or more, and neither code has them.", "Nothing tests how far the two crystals would react in time, or whether this interface could be grown. Other faces, endings or oxygen contents can give very different values."], "substrate": {"formula": "Zn2SnO4", "space_group": "Imma", "lattice_lengths_A": [5.984, 6.236, 8.66], "face": "(010)", "cells_in_the_ending": 1, "outer_planes_before_relaxing": "Sn₂O₄, Zn₄O₄ at 1.7 Å", "on_the_relaxed_bare_face": "each element's outermost atom lies at a depth of 0.0 Å for O, 0.2 Å for Sn and 1.5 Å for Zn", "hse06_gap_eV": 2.82, "r2scan_rvv10_gap_without_spin_orbit_coupling_eV": 1.53, "spin_orbit_coupling_included": true, "bare_ionisation_energy_eV": 7.07, "bare_electron_affinity_eV": 4.25}, "film": {"formula": "NdOBr", "space_group": "P4/nmm", "lattice_lengths_A": [4.047, 4.047, 7.501], "face": "(001)", "cells_in_the_ending": 1, "outer_planes_before_relaxing": "Br, Nd at 1.5 Å, O₂ at 2.7 Å", "on_the_relaxed_bare_face": "each element's outermost atom lies at a depth of 0.0 Å for Br, 1.6 Å for Nd and 2.7 Å for O", "note": "The lattice lengths are the unstrained crystal's, and the bare levels the strained film's.", "hse06_gap_eV": 5.5, "r2scan_rvv10_gap_without_spin_orbit_coupling_eV": 4.92, "spin_orbit_coupling_included": true, "bare_ionisation_energy_eV": 7.82, "bare_electron_affinity_eV": 2.32}, "fit": "6 cells of NdOBr(001) on 2 of Zn₂SnO₄(010), with [110] along [100], in 103.6 Å² and 332 atoms; the film is strained by +4.6% and +0.9% in the plane and −4.5% along its normal", "values": {"valence_offset_eV": -1.56, "conduction_offset_eV": 1.12, "work_of_separation_J_per_m2": 0.34, "shortest_distance_across_A": 3.06, "interface_dipole_eV": -0.81, "alignment": "straddling (type I), with the lower conduction edge in Zn₂SnO₄ and the higher valence edge in Zn₂SnO₄"}, "standard_errors": {"work_of_separation_J_per_m2": 0.01, "valence_offset_eV": 0.25, "conduction_offset_eV": 0.25, "interface_dipole_eV": 0.21, "shortest_distance_across_A": 0.08}, "definitions": {"valence_offset_eV": "The film's valence edge less the substrate's.", "conduction_offset_eV": "The film's conduction edge less the substrate's.", "work_of_separation_J_per_m2": "The energy to part the interface into two relaxed slabs, with the film still strained.", "shortest_distance_across_A": "The shortest distance between an atom of the substrate and one of the film.", "interface_dipole_eV": "How far joining raises the film's levels against the substrate's, from where a common vacuum level puts them.", "standard_errors": "Rough allowances for tied endings, a field in a slab, charge in r²SCAN's bands or a semimetal's gap on the k-mesh. They aren't statistical, and leave out the method's own error."}, "search": ["the learned potential PET-MAD, with D3's dispersion, relaxed 32 placings of 2 pairs of endings, and has a work of separation of 0.35 J/m² for this one", "Zn₂SnO₄ ends, before relaxing and in one cell of its face, in Sn₂O₄, Zn₄O₄ at 1.7 Å", "NdOBr ends, before relaxing and in one cell of its face, in Br, Nd at 1.5 Å, O₂ at 2.7 Å", "Zn₂SnO₄'s indices are on its ordered cell's axes, and its (010) is the (110) face of its parent spinel", "the potential has no spin, and was given La in place of Nd"], "other_endings": ["in the same DFT with Zn₂SnO₄ ending in Zn₄O₄, Sn₂O₄ at 1.6 Å, which ranks 0.02 J/m² behind: valence offset −1.06 eV, conduction offset +1.62 eV, dipole −0.39 eV and work of separation 0.33 J/m², with a bare ionisation energy of 7.14 eV for Zn₂SnO₄ and Br–Zn nearest across (its joined cell's furthest atom, of Zn, moved 0.73 Å)", "another pair of endings ties with the first, in this ranking or in the potential's alone, so its values could have come first"], "bonding": "shortest distance across 3.06 Å (Br–Sn, the film's atom first); contacts within 1.17 times their covalent radii and 0.7 Å of both atoms' shortest: none", "structure": {"cell_A": [[5.984, 0.0, 0.0], [0.0, 17.319, 0.0], [0.0, 0.0, 60.48]], "symbols": "Zn Zn Zn Zn O O O O O O Sn Sn O O Zn Zn Zn Zn O O O O O O Sn Sn O O Zn Zn Zn Zn O O O O O O Sn Sn O O Zn Zn Zn Zn O O O O O O Sn Sn O O Zn Zn Zn Zn O O O O O O Sn Sn O O Zn Zn Zn Zn O O O O O O Sn Sn O O Zn Zn Zn Zn O O O O O O Sn Sn O O Zn Zn Zn Zn O O O O O O Sn Sn O O Zn Zn Zn Zn O O O O O O Sn Sn O O Zn Zn Zn Zn O O O O O O Sn Sn O O Zn Zn Zn Zn O O O O O O Sn Sn O O Zn Zn Zn Zn O O O O O O Sn Sn O O Zn Zn Zn Zn O O O O O O Sn Sn O O Zn Zn Zn Zn O O O O O O Sn Sn O O Zn Zn Zn Zn O O O O O O Sn Sn O O Zn Zn Zn Zn O O O O O O Sn Sn O O Br Nd O O Nd Br Br Nd O O Nd Br Br Nd O O Nd Br Br Nd O O Nd Br Br Nd O O Nd Br Br Nd O O Nd Br Br Nd O O Nd Br Br Nd O O Nd Br Br Nd O O Nd Br Br Nd O O Nd Br Br Nd O O Nd Br Br Nd O O Nd Br Br Nd O O Nd Br Br Nd O O Nd Br Br Nd O O Nd Br Br Nd O O Nd Br Br Nd O O Nd Br Br Nd O O Nd Br", "substrate_atoms": 224, "positions_from_the_learned_potential_A": [[1.5, 6.5, 7.52], [4.49, 6.49, 7.52], [0.0, 3.57, 7.72], [2.99, 0.75, 7.72], [1.45, 8.42, 7.29], [1.54, 4.57, 7.29], [4.53, 8.42, 7.29], [4.45, 4.57, 7.29], [2.99, 6.36, 8.84], [0.0, 6.63, 8.84], [2.99, 4.29, 8.68], [0.0, 0.03, 8.68], [2.99, 2.26, 8.86], [5.98, 2.07, 8.86], [4.49, 2.16, 10.38], [1.5, 2.16, 10.38], [2.99, 7.51, 10.41], [0.0, 5.48, 10.41], [4.38, 4.27, 10.33], [4.59, 0.06, 10.32], [1.6, 4.27, 10.32], [1.39, 0.06, 10.32], [5.98, 2.04, 11.8], [2.99, 2.29, 11.8], [0.0, 0.0, 11.88], [2.99, 4.33, 11.88], [0.0, 6.62, 11.99], [2.99, 6.37, 11.99], [1.5, 6.49, 13.44], [4.49, 6.49, 13.44], [0.0, 3.11, 13.44], [2.99, 1.22, 13.44], [1.4, 8.65, 13.44], [1.59, 4.34, 13.44], [4.59, 8.65, 13.44], [4.39, 4.34, 13.44], [2.99, 6.37, 14.9], [5.98, 6.62, 14.9], [2.99, 4.33, 15.0], [5.98, 0.0, 15.0], [2.99, 2.29, 15.11], [5.98, 2.04, 15.11], [4.49, 2.16, 16.56], [1.5, 2.16, 16.56], [2.99, 7.44, 16.56], [0.0, 5.55, 16.56], [4.39, 4.32, 16.56], [4.59, 0.01, 16.56], [1.59, 4.32, 16.56], [1.4, 0.01, 16.56], [0.0, 2.04, 18.01], [2.99, 2.29, 18.01], [0.0, 0.0, 18.12], [2.99, 4.33, 18.12], [5.98, 6.62, 18.23], [2.99, 6.37, 18.23], [1.5, 6.49, 19.68], [4.49, 6.49, 19.68], [5.98, 3.11, 19.68], [2.99, 1.22, 19.68], [1.4, 8.65, 19.68], [1.59, 4.34, 19.68], [4.59, 8.65, 19.68], [4.39, 4.34, 19.68], [2.99, 6.37, 21.13], [5.98, 6.62, 21.13], [2.99, 4.33, 21.24], [0.0, 0.0, 21.24], [2.99, 2.29, 21.34], [0.0, 2.04, 21.34], [4.49, 2.16, 22.8], [1.5, 2.16, 22.8], [2.99, 7.44, 22.8], [0.0, 5.55, 22.8], [4.39, 4.32, 22.8], [4.59, 0.01, 22.8], [1.59, 4.32, 22.8], [1.4, 0.01, 22.8], [0.0, 2.04, 24.25], [2.99, 2.29, 24.25], [0.0, 0.0, 24.36], [2.99, 4.33, 24.36], [0.0, 6.62, 24.46], [2.99, 6.37, 24.46], [1.49, 6.49, 25.91], [4.48, 6.5, 25.91], [5.98, 3.08, 25.94], [2.99, 1.25, 25.94], [1.4, 8.68, 25.91], [1.59, 4.31, 25.9], [4.58, 8.68, 25.9], [4.39, 4.31, 25.91], [2.98, 6.32, 27.33], [5.97, 6.68, 27.33], [2.99, 4.26, 27.45], [5.98, 0.07, 27.44], [2.99, 2.25, 27.66], [5.98, 2.08, 27.66], [4.49, 2.16, 29.25], [1.49, 2.17, 29.19], [2.95, 7.4, 28.96], [5.94, 5.59, 28.96], [4.4, 4.35, 29.01], [4.58, 17.3, 29.0], [1.53, 4.37, 28.96], [1.46, 17.29, 28.96], [0.03, 1.68, 30.59], [2.95, 2.65, 30.59], [0.07, 17.04, 30.46], [2.91, 4.61, 30.46], [0.08, 6.49, 30.69], [3.07, 6.5, 30.69], [1.5, 15.16, 7.52], [4.49, 15.15, 7.52], [0.0, 12.23, 7.72], [2.99, 9.41, 7.72], [1.45, 17.08, 7.29], [1.54, 13.23, 7.29], [4.53, 17.08, 7.29], [4.45, 13.23, 7.29], [2.99, 15.02, 8.84], [0.0, 15.29, 8.84], [2.99, 12.95, 8.68], [0.0, 8.69, 8.68], [2.99, 10.92, 8.86], [5.98, 10.72, 8.86], [4.49, 10.82, 10.38], [1.5, 10.82, 10.38], [2.99, 16.17, 10.41], [0.0, 14.14, 10.41], [4.38, 12.93, 10.33], [4.59, 8.72, 10.32], [1.6, 12.93, 10.32], [1.39, 8.72, 10.32], [5.98, 10.7, 11.8], [2.99, 10.95, 11.8], [0.0, 8.66, 11.88], [2.99, 12.99, 11.88], [0.0, 15.28, 11.99], [2.99, 15.03, 11.99], [1.5, 15.15, 13.44], [4.49, 15.15, 13.44], [0.0, 11.77, 13.44], [2.99, 9.88, 13.44], [1.4, 17.31, 13.44], [1.59, 13.0, 13.44], [4.59, 17.31, 13.44], [4.39, 13.0, 13.44], [2.99, 15.03, 14.9], [5.98, 15.28, 14.9], [2.99, 12.99, 15.0], [5.98, 8.66, 15.0], [2.99, 10.95, 15.11], [5.98, 10.7, 15.11], [4.49, 10.82, 16.56], [1.5, 10.82, 16.56], [2.99, 16.1, 16.56], [0.0, 14.21, 16.56], [4.39, 12.98, 16.56], [4.59, 8.67, 16.56], [1.59, 12.98, 16.56], [1.4, 8.67, 16.56], [0.0, 10.7, 18.01], [2.99, 10.95, 18.01], [0.0, 8.66, 18.12], [2.99, 12.99, 18.12], [5.98, 15.28, 18.23], [2.99, 15.03, 18.23], [1.5, 15.15, 19.68], [4.49, 15.15, 19.68], [5.98, 11.77, 19.68], [2.99, 9.88, 19.68], [1.4, 17.31, 19.68], [1.59, 13.0, 19.68], [4.59, 17.31, 19.68], [4.39, 13.0, 19.68], [2.99, 15.03, 21.13], [5.98, 15.28, 21.13], [2.99, 12.99, 21.24], [0.0, 8.66, 21.24], [2.99, 10.95, 21.34], [0.0, 10.7, 21.34], [4.49, 10.82, 22.8], [1.5, 10.82, 22.8], [2.99, 16.1, 22.8], [0.0, 14.21, 22.8], [4.39, 12.98, 22.8], [4.59, 8.67, 22.8], [1.59, 12.98, 22.8], [1.4, 8.67, 22.8], [0.0, 10.7, 24.25], [2.99, 10.95, 24.25], [0.0, 8.66, 24.36], [2.99, 12.99, 24.36], [0.0, 15.28, 24.46], [2.99, 15.03, 24.46], [1.5, 15.16, 25.91], [4.5, 15.15, 25.91], [0.0, 11.74, 25.94], [2.99, 9.91, 25.94], [1.4, 0.02, 25.9], [1.59, 12.97, 25.9], [4.58, 0.02, 25.9], [4.39, 12.97, 25.9], [3.0, 14.97, 27.33], [0.01, 15.34, 27.33], [2.99, 12.92, 27.44], [0.0, 8.73, 27.45], [2.99, 10.91, 27.66], [5.98, 10.74, 27.66], [4.49, 10.83, 29.19], [1.5, 10.83, 29.25], [3.03, 16.06, 28.96], [0.04, 14.25, 28.96], [4.45, 13.03, 28.96], [4.52, 8.63, 28.97], [1.59, 13.01, 29.0], [1.4, 8.64, 29.01], [5.95, 10.34, 30.59], [3.03, 11.32, 30.59], [5.91, 8.39, 30.46], [3.07, 13.27, 30.46], [5.91, 15.15, 30.68], [2.91, 15.16, 30.69], [1.47, 2.18, 53.19], [1.48, 16.62, 51.6], [5.96, 0.74, 50.41], [2.97, 0.74, 50.42], [1.47, 2.19, 49.22], [1.47, 16.62, 47.73], [1.47, 2.18, 45.75], [1.47, 16.62, 44.28], [5.96, 0.74, 43.16], [2.97, 0.74, 43.16], [1.47, 2.18, 42.03], [1.47, 16.62, 40.57], [1.47, 2.18, 38.58], [1.46, 16.62, 37.11], [5.96, 0.73, 35.92], [2.95, 0.73, 35.92], [1.48, 2.19, 34.71], [1.41, 16.73, 33.13], [1.47, 7.96, 53.19], [1.48, 5.08, 51.6], [5.96, 6.52, 50.41], [2.97, 6.52, 50.42], [1.47, 7.96, 49.22], [1.47, 5.07, 47.73], [1.47, 7.96, 45.75], [1.47, 5.07, 44.28], [5.96, 6.51, 43.16], [2.97, 6.51, 43.16], [1.47, 7.96, 42.03], [1.47, 5.07, 40.57], [1.47, 7.96, 38.58], [1.49, 5.07, 37.1], [0.0, 6.51, 35.87], [3.0, 6.52, 35.87], [1.5, 7.98, 34.73], [1.55, 4.95, 33.12], [4.47, 5.07, 53.19], [4.47, 2.19, 51.6], [2.97, 3.63, 50.41], [5.97, 3.63, 50.42], [4.47, 5.07, 49.22], [4.47, 2.18, 47.73], [4.47, 5.07, 45.75], [4.47, 2.19, 44.28], [2.97, 3.63, 43.16], [5.96, 3.63, 43.16], [4.47, 5.07, 42.03], [4.47, 2.18, 40.57], [4.47, 5.07, 38.58], [4.47, 2.19, 37.09], [2.98, 3.64, 35.92], [5.98, 3.64, 35.92], [4.49, 5.06, 34.72], [4.47, 2.18, 33.29], [1.47, 13.73, 53.19], [1.48, 10.85, 51.6], [5.96, 12.29, 50.41], [2.97, 12.29, 50.42], [1.47, 13.73, 49.22], [1.47, 10.84, 47.73], [1.47, 13.73, 45.75], [1.47, 10.85, 44.28], [5.96, 12.29, 43.16], [2.97, 12.29, 43.16], [1.47, 13.73, 42.03], [1.47, 10.84, 40.57], [1.47, 13.73, 38.58], [1.48, 10.85, 37.09], [5.95, 12.3, 35.92], [2.97, 12.3, 35.92], [1.46, 13.72, 34.73], [1.48, 10.84, 33.29], [4.47, 10.84, 53.19], [4.47, 7.96, 51.6], [2.97, 9.4, 50.41], [5.97, 9.4, 50.42], [4.47, 10.85, 49.22], [4.47, 7.96, 47.73], [4.47, 10.84, 45.75], [4.47, 7.96, 44.28], [2.97, 9.4, 43.16], [5.96, 9.4, 43.16], [4.47, 10.84, 42.03], [4.47, 7.96, 40.57], [4.47, 10.84, 38.58], [4.48, 7.96, 37.1], [2.99, 9.39, 35.91], [5.97, 9.39, 35.92], [4.47, 10.85, 34.71], [4.54, 8.07, 33.12], [4.47, 16.62, 53.19], [4.47, 13.74, 51.6], [2.97, 15.18, 50.41], [5.97, 15.17, 50.42], [4.47, 16.62, 49.22], [4.47, 13.73, 47.73], [4.47, 16.62, 45.75], [4.47, 13.73, 44.28], [2.97, 15.17, 43.16], [5.96, 15.17, 43.16], [4.47, 16.62, 42.03], [4.47, 13.73, 40.57], [4.47, 16.62, 38.58], [4.45, 13.73, 37.1], [2.95, 15.18, 35.87], [5.94, 15.17, 35.87], [4.45, 16.64, 34.73], [4.41, 13.61, 33.13]], "relaxed_positions_A": [[1.5, 6.5, 7.52], [4.49, 6.49, 7.52], [0.0, 3.57, 7.72], [2.99, 0.75, 7.72], [1.45, 8.42, 7.29], [1.54, 4.57, 7.29], [4.53, 8.42, 7.29], [4.45, 4.57, 7.29], [2.99, 6.36, 8.84], [0.0, 6.63, 8.84], [2.99, 4.29, 8.68], [0.0, 0.03, 8.68], [2.99, 2.26, 8.86], [5.98, 2.07, 8.86], [4.49, 2.16, 10.38], [1.5, 2.16, 10.38], [2.99, 7.51, 10.41], [0.0, 5.48, 10.41], [4.38, 4.27, 10.33], [4.59, 0.06, 10.32], [1.6, 4.27, 10.32], [1.39, 0.06, 10.32], [5.98, 2.04, 11.8], [2.99, 2.29, 11.8], [0.0, 0.0, 11.88], [2.99, 4.33, 11.88], [0.0, 6.62, 11.99], [2.99, 6.37, 11.99], [1.5, 6.49, 13.44], [4.49, 6.49, 13.44], [0.0, 3.11, 13.44], [2.99, 1.22, 13.44], [1.4, 8.65, 13.44], [1.59, 4.34, 13.44], [4.59, 8.65, 13.44], [4.39, 4.34, 13.44], [2.99, 6.37, 14.9], [5.98, 6.62, 14.9], [2.99, 4.33, 15.0], [5.98, 0.0, 15.0], [2.99, 2.29, 15.11], [5.98, 2.04, 15.11], [4.49, 2.16, 16.56], [1.5, 2.16, 16.56], [2.99, 7.44, 16.56], [0.0, 5.55, 16.56], [4.39, 4.32, 16.56], [4.59, 0.01, 16.56], [1.59, 4.32, 16.56], [1.4, 0.01, 16.56], [0.0, 2.04, 18.01], [2.99, 2.29, 18.01], [0.0, 0.0, 18.12], [2.99, 4.33, 18.12], [5.98, 6.62, 18.23], [2.99, 6.37, 18.23], [1.5, 6.49, 19.68], [4.49, 6.49, 19.68], [5.98, 3.11, 19.68], [2.99, 1.22, 19.68], [1.4, 8.65, 19.68], [1.59, 4.34, 19.68], [4.59, 8.65, 19.68], [4.39, 4.34, 19.68], [2.99, 6.37, 21.13], [5.98, 6.62, 21.13], [2.99, 4.33, 21.24], [0.0, 0.0, 21.24], [2.99, 2.29, 21.34], [0.0, 2.04, 21.34], [4.49, 2.16, 22.8], [1.5, 2.16, 22.8], [2.99, 7.44, 22.8], [0.0, 5.55, 22.8], [4.39, 4.32, 22.8], [4.59, 0.01, 22.8], [1.59, 4.32, 22.8], [1.4, 0.01, 22.8], [0.0, 2.04, 24.25], [2.99, 2.29, 24.25], [0.0, 0.0, 24.36], [2.99, 4.33, 24.36], [0.0, 6.62, 24.46], [2.99, 6.37, 24.46], [1.49, 6.49, 25.91], [4.48, 6.5, 25.91], [5.98, 3.08, 25.94], [2.99, 1.25, 25.94], [1.4, 8.68, 25.91], [1.59, 4.31, 25.9], [4.58, 8.68, 25.9], [4.39, 4.31, 25.91], [2.98, 6.31, 27.32], [5.98, 6.68, 27.32], [2.99, 4.26, 27.44], [5.98, 0.07, 27.44], [2.99, 2.25, 27.67], [5.98, 2.09, 27.67], [4.48, 2.16, 29.25], [1.49, 2.17, 29.2], [2.96, 7.41, 28.94], [5.95, 5.58, 28.94], [4.39, 4.35, 29.0], [4.58, 17.3, 29.0], [1.54, 4.37, 28.97], [1.45, 17.28, 28.97], [0.03, 1.67, 30.61], [2.95, 2.66, 30.61], [0.06, 17.03, 30.46], [2.92, 4.62, 30.46], [0.06, 6.48, 30.68], [3.05, 6.51, 30.68], [1.5, 15.16, 7.52], [4.49, 15.15, 7.52], [0.0, 12.23, 7.72], [2.99, 9.41, 7.72], [1.45, 17.08, 7.29], [1.54, 13.23, 7.29], [4.53, 17.08, 7.29], [4.45, 13.23, 7.29], [2.99, 15.02, 8.84], [0.0, 15.29, 8.84], [2.99, 12.95, 8.68], [0.0, 8.69, 8.68], [2.99, 10.92, 8.86], [5.98, 10.72, 8.86], [4.49, 10.82, 10.38], [1.5, 10.82, 10.38], [2.99, 16.17, 10.41], [0.0, 14.14, 10.41], [4.38, 12.93, 10.33], [4.59, 8.72, 10.32], [1.6, 12.93, 10.32], [1.39, 8.72, 10.32], [5.98, 10.7, 11.8], [2.99, 10.95, 11.8], [0.0, 8.66, 11.88], [2.99, 12.99, 11.88], [0.0, 15.28, 11.99], [2.99, 15.03, 11.99], [1.5, 15.15, 13.44], [4.49, 15.15, 13.44], [0.0, 11.77, 13.44], [2.99, 9.88, 13.44], [1.4, 17.31, 13.44], [1.59, 13.0, 13.44], [4.59, 17.31, 13.44], [4.39, 13.0, 13.44], [2.99, 15.03, 14.9], [5.98, 15.28, 14.9], [2.99, 12.99, 15.0], [5.98, 8.66, 15.0], [2.99, 10.95, 15.11], [5.98, 10.7, 15.11], [4.49, 10.82, 16.56], [1.5, 10.82, 16.56], [2.99, 16.1, 16.56], [0.0, 14.21, 16.56], [4.39, 12.98, 16.56], [4.59, 8.67, 16.56], [1.59, 12.98, 16.56], [1.4, 8.67, 16.56], [0.0, 10.7, 18.01], [2.99, 10.95, 18.01], [0.0, 8.66, 18.12], [2.99, 12.99, 18.12], [5.98, 15.28, 18.23], [2.99, 15.03, 18.23], [1.5, 15.15, 19.68], [4.49, 15.15, 19.68], [5.98, 11.77, 19.68], [2.99, 9.88, 19.68], [1.4, 17.31, 19.68], [1.59, 13.0, 19.68], [4.59, 17.31, 19.68], [4.39, 13.0, 19.68], [2.99, 15.03, 21.13], [5.98, 15.28, 21.13], [2.99, 12.99, 21.24], [0.0, 8.66, 21.24], [2.99, 10.95, 21.34], [0.0, 10.7, 21.34], [4.49, 10.82, 22.8], [1.5, 10.82, 22.8], [2.99, 16.1, 22.8], [0.0, 14.21, 22.8], [4.39, 12.98, 22.8], [4.59, 8.67, 22.8], [1.59, 12.98, 22.8], [1.4, 8.67, 22.8], [0.0, 10.7, 24.25], [2.99, 10.95, 24.25], [0.0, 8.66, 24.36], [2.99, 12.99, 24.36], [0.0, 15.28, 24.46], [2.99, 15.03, 24.46], [1.5, 15.16, 25.91], [4.49, 15.15, 25.91], [-0.0, 11.74, 25.94], [2.99, 9.91, 25.94], [1.4, 0.03, 25.9], [1.59, 12.97, 25.9], [4.58, 0.02, 25.9], [4.39, 12.96, 25.9], [3.0, 14.97, 27.32], [0.01, 15.34, 27.32], [2.99, 12.92, 27.44], [0.0, 8.73, 27.44], [2.99, 10.9, 27.67], [5.99, 10.75, 27.67], [4.49, 10.83, 29.2], [1.5, 10.83, 29.25], [3.02, 16.07, 28.94], [0.03, 14.24, 28.94], [4.44, 13.03, 28.97], [4.53, 8.62, 28.97], [1.59, 13.01, 29.0], [1.4, 8.64, 29.0], [5.95, 10.33, 30.61], [3.03, 11.33, 30.61], [5.92, 8.37, 30.46], [3.05, 13.28, 30.46], [5.92, 15.14, 30.68], [2.93, 15.17, 30.68], [1.48, 2.18, 53.11], [1.48, 16.62, 51.52], [5.97, 0.74, 50.33], [2.98, 0.74, 50.34], [1.48, 2.19, 49.14], [1.48, 16.62, 47.65], [1.48, 2.18, 45.67], [1.48, 16.62, 44.2], [5.96, 0.74, 43.08], [2.97, 0.74, 43.08], [1.48, 2.18, 41.95], [1.48, 16.62, 40.49], [1.48, 2.18, 38.5], [1.47, 16.61, 37.04], [5.97, 0.73, 35.94], [2.96, 0.73, 35.93], [1.48, 2.18, 34.78], [1.4, 16.74, 33.19], [1.48, 7.96, 53.11], [1.48, 5.07, 51.52], [5.97, 6.52, 50.33], [2.98, 6.51, 50.34], [1.48, 7.96, 49.14], [1.48, 5.07, 47.65], [1.48, 7.96, 45.67], [1.48, 5.07, 44.2], [5.96, 6.51, 43.08], [2.97, 6.51, 43.08], [1.48, 7.96, 41.95], [1.48, 5.07, 40.49], [1.48, 7.96, 38.5], [1.49, 5.08, 37.04], [-0.0, 6.51, 35.87], [2.99, 6.52, 35.87], [1.48, 7.98, 34.79], [1.57, 4.94, 33.19], [4.47, 5.07, 53.11], [4.48, 2.19, 51.52], [2.98, 3.63, 50.33], [5.97, 3.63, 50.34], [4.47, 5.07, 49.14], [4.47, 2.18, 47.65], [4.47, 5.07, 45.67], [4.47, 2.19, 44.2], [2.97, 3.63, 43.08], [5.97, 3.63, 43.08], [4.47, 5.07, 41.95], [4.47, 2.18, 40.49], [4.47, 5.07, 38.5], [4.47, 2.18, 37.04], [2.98, 3.64, 35.94], [5.98, 3.64, 35.93], [4.47, 5.04, 34.79], [4.48, 2.18, 33.35], [1.48, 13.73, 53.11], [1.48, 10.85, 51.52], [5.97, 12.29, 50.33], [2.98, 12.29, 50.34], [1.48, 13.73, 49.14], [1.48, 10.84, 47.65], [1.48, 13.73, 45.67], [1.48, 10.85, 44.2], [5.96, 12.29, 43.08], [2.97, 12.29, 43.08], [1.48, 13.73, 41.95], [1.48, 10.84, 40.49], [1.48, 13.73, 38.5], [1.48, 10.84, 37.04], [5.96, 12.3, 35.93], [2.97, 12.3, 35.94], [1.48, 13.7, 34.79], [1.48, 10.84, 33.35], [4.47, 10.84, 53.11], [4.48, 7.96, 51.52], [2.98, 9.4, 50.33], [5.97, 9.4, 50.34], [4.47, 10.85, 49.14], [4.47, 7.96, 47.65], [4.47, 10.84, 45.67], [4.47, 7.96, 44.2], [2.97, 9.4, 43.08], [5.97, 9.4, 43.08], [4.47, 10.84, 41.95], [4.47, 7.96, 40.49], [4.47, 10.84, 38.5], [4.48, 7.95, 37.04], [2.99, 9.39, 35.93], [5.97, 9.39, 35.94], [4.47, 10.84, 34.78], [4.56, 8.08, 33.19], [4.47, 16.62, 53.11], [4.48, 13.73, 51.52], [2.98, 15.18, 50.33], [5.97, 15.17, 50.34], [4.47, 16.62, 49.14], [4.47, 13.73, 47.65], [4.47, 16.62, 45.67], [4.47, 13.73, 44.2], [2.97, 15.17, 43.08], [5.97, 15.17, 43.08], [4.47, 16.62, 41.95], [4.47, 13.73, 40.49], [4.47, 16.62, 38.5], [4.46, 13.74, 37.04], [2.96, 15.18, 35.87], [5.96, 15.17, 35.87], [4.47, 16.64, 34.8], [4.39, 13.6, 33.2]], "largest_force_eV_per_A": 0.054}, "run_times": ["structure search with the learned potential PET-MAD and D3 (332 atoms): 984 s on 16 vCPUs (Intel Xeon).", "r²SCAN+rVV10 potentials and edges of a bulk crystal in our DFT code, 2 runs (6 to 14 atoms): 9 to 10 s each on 16 vCPUs (AMD EPYC).", "HSE06 band edges of a bulk crystal in our DFT code (14 atoms): 15 s on 16 vCPUs (AMD EPYC).", "HSE06 band edges of a bulk crystal in our DFT code (6 atoms): 27 s on 16 vCPUs (AMD EPYC).", "r²SCAN+rVV10 relaxation of a slab in our DFT code, 2 runs (332 atoms): 828 to 1,419 s each on 60 vCPUs (Intel Xeon).", "r²SCAN+rVV10 single point of a slab in our DFT code, 2 runs (332 atoms): 366 to 489 s each on 60 vCPUs (Intel Xeon).", "r²SCAN+rVV10 relaxation of a slab in our DFT code, 3 runs (108 to 224 atoms): 138 to 571 s each on 16 vCPUs (AMD EPYC).", "r²SCAN+rVV10 single point of a slab in our DFT code, 3 runs (108 to 224 atoms): 40 to 364 s each on 16 vCPUs (AMD EPYC, Intel Xeon)."]}